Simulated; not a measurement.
{"material": "P4₂/mnm ZnF₂(110) on P4₂/mnm GeO₂(100)", "family": "junctions of semiconductors and insulators", "design": {"substrate": "GeO2", "film": "ZnF2", "fit": 1}, "method": "One abrupt interface between two stoichiometric slabs in vacuum, at 0 K, with the film strained to the substrate. Indices are on the axes of each space group's standard setting. Each crystal was relaxed beforehand in r²SCAN+rVV10 in VASP. The learned potential PET-MAD ranked its faces and endings, and with D3 chose the arrangement, and but for magnetic metals and some other magnets set the film's thinning and inner displacements and each slab's far face, which DFT holds as they are. r²SCAN+rVV10 in our DFT code (PAW, 480 eV, dipole correction) relaxed up to 6 Å on each side of the interface, and the same atoms of each slab alone, for up to three pairs of endings. The values are those of the pair with the highest work of separation less the cost of its two cuts, which is the potential's less what the bare slabs gain in DFT. Band edges are those of the unstrained bulk crystals in HSE06, plus any spin–orbit shift from r²SCAN in VASP, lined up by the atoms' potentials in each slab's middle, and followed to the interface along any field there.", "check_against_measurements": {"summary": "The valence offsets were compared with published measurements on 103 pairs, whatever face was measured, and the conduction offsets on 40, many of them derived from measured gaps. They were 0.91 and 0.93 eV off (root mean square). Half of the valence offsets were within 0.38 eV, but 19 missed by over 1 eV, and the worst by 3.9 eV. Sorted afterwards, those with a face that is said to be made neutral by a partly filled plane, or with a warning of a field, did no better than predicting no change, and those with a gap of over 6 eV were about 1.2 eV off. The work and the dipole are unchecked. About a fifth of the library was added after this comparison: most of its magnets, ordered alloys and semimetals, every crystal of over 24 atoms, and those with Pr, Nd or a noble gas.", "properties": {"valence offset": {"bar": "missed, with a mean error in a change of 0.92 eV, against a bar of 0.35 and 1.76 for predicting no change", "least_change_taken_as_resolved": "0.95 eV"}, "conduction offset": {"bar": "missed, with a mean error in a change of 0.70 eV, against a bar of 0.35 and 1.42 for predicting no change", "least_change_taken_as_resolved": "0.95 eV"}}}, "warnings": ["Nothing tests how far the two crystals would react in time, or whether this interface could be grown. Other faces, endings or oxygen contents can give very different values."], "caution": "Some of these results are doubtful; see the notes after them.", "substrate": {"formula": "GeO2", "space_group": "P4_2/mnm", "lattice_lengths_A": [4.4, 4.4, 2.875], "face": "(100)", "cells_in_the_ending": 1, "outer_planes_before_relaxing": "O, Ge at 0.9 Å, O at 1.7 Å, O at 2.2 Å", "on_the_relaxed_bare_face": "each element's outermost atom lies at a depth of 0.0 Å for O and 1.0 Å for Ge", "hse06_gap_eV": 3.75, "r2scan_rvv10_gap_without_spin_orbit_coupling_eV": 2.51, "spin_orbit_coupling_included": true, "bare_ionisation_energy_eV": 9.57, "bare_electron_affinity_eV": 5.82}, "film": {"formula": "ZnF2", "space_group": "P4_2/mnm", "lattice_lengths_A": [4.683, 4.683, 3.132], "face": "(110)", "cells_in_the_ending": 1, "outer_planes_before_relaxing": "F, Zn₂F₂ at 1.3 Å, F at 2.6 Å", "on_the_relaxed_bare_face": "each element's outermost atom lies at a depth of 0.0 Å for F and 1.1 Å for Zn", "note": "The lattice lengths are the unstrained crystal's, and the bare levels the strained film's.", "hse06_gap_eV": 6.15, "r2scan_rvv10_gap_without_spin_orbit_coupling_eV": 4.2, "spin_orbit_coupling_included": true, "bare_ionisation_energy_eV": 10.21, "bare_electron_affinity_eV": 4.06}, "fit": "3 cells of ZnF₂(110) on 5 of GeO₂(100), with [1-11] along [012], in 63.2 Å² and 228 atoms; the film is strained by +3.2% and −1.5% in the plane and −1.0% along its normal", "values": {"valence_offset_eV": -0.76, "conduction_offset_eV": 1.64, "work_of_separation_J_per_m2": 1.28, "shortest_distance_across_A": 1.83, "interface_dipole_eV": -0.12, "alignment": "straddling (type I), with the lower conduction edge in GeO₂ and the higher valence edge in GeO₂"}, "standard_errors": {}, "definitions": {"valence_offset_eV": "The film's valence edge less the substrate's.", "conduction_offset_eV": "The film's conduction edge less the substrate's.", "work_of_separation_J_per_m2": "The energy to part the interface into two relaxed slabs, with the film still strained.", "shortest_distance_across_A": "The shortest distance between an atom of the substrate and one of the film.", "interface_dipole_eV": "How far joining raises the film's levels against the substrate's, from where a common vacuum level puts them."}, "search": ["the learned potential PET-MAD, with D3's dispersion, relaxed 32 placings, and has a work of separation of 1.15 J/m² for this one", "GeO₂ ends, before relaxing and in one cell of its face, in O, Ge at 0.9 Å, O at 1.7 Å, O at 2.2 Å", "ZnF₂ ends, before relaxing and in one cell of its face, in F, Zn₂F₂ at 1.3 Å, F at 2.6 Å"], "other_endings": [], "bonding": "shortest distance across 1.83 Å (F–Ge, the film's atom first); contacts within 1.17 times their covalent radii and 0.7 Å of both atoms' shortest: F–Ge 4.7 per nm² at 1.83–1.91 Å, Zn–O 6.3 per nm² at 1.98–2.12 Å", "structure": {"cell_A": [[-5.751, 4.4, 0.0], [-2.875, -8.799, 0.0], [0.0, 0.0, 50.4]], "symbols": "O Ge O O Ge O O Ge O O Ge O O Ge O O Ge O O Ge O O Ge O O Ge O O Ge O O Ge O O Ge O O Ge O O Ge O O Ge O O Ge O O Ge O O Ge O O Ge O O Ge O O Ge O O Ge O O Ge O O Ge O O Ge O O Ge O O Ge O O Ge O O Ge O O Ge O O Ge O O Ge O O Ge O O Ge O O Ge O O Ge O O Ge O O Ge O O Ge O O Ge O F Zn Zn F F F F Zn Zn F F F F Zn Zn F F F F Zn Zn F F F F Zn Zn F F F F Zn Zn F F F F Zn Zn F F F F Zn Zn F F F F Zn Zn F F F F Zn Zn F F F F Zn Zn F F F F Zn Zn F F F F Zn Zn F F F F Zn Zn F F F F Zn Zn F F F F Zn Zn F F F F Zn Zn F F F F Zn Zn F F F", "substrate_atoms": 120, "positions_from_the_learned_potential_A": [[-5.75, -2.8, 6.77], [-4.31, -2.27, 7.74], [-5.75, -1.2, 8.51], [-4.31, -3.48, 9.13], [-5.75, -4.4, 9.94], [-4.31, -0.85, 10.79], [-5.75, -3.05, 11.29], [-4.31, -2.2, 12.14], [-5.75, -1.34, 13.0], [-4.31, -3.54, 13.49], [-5.75, -4.4, 14.34], [-4.31, -0.86, 15.2], [-5.75, -3.06, 15.69], [-4.31, -2.2, 16.54], [-5.75, -1.34, 17.4], [-4.31, -3.54, 17.89], [-5.75, -4.4, 18.74], [-4.31, -0.85, 19.61], [-5.76, -3.05, 20.11], [-4.33, -2.2, 20.96], [-5.74, -1.31, 21.81], [-4.3, -3.49, 22.32], [-5.75, -4.38, 23.15], [-4.23, -0.71, 24.09], [-5.75, 1.6, 6.77], [-4.31, 2.12, 7.74], [-5.75, 3.2, 8.51], [-4.31, 0.92, 9.13], [-5.75, 0.0, 9.94], [-7.19, -5.25, 10.79], [-5.75, 1.34, 11.29], [-4.31, 2.2, 12.14], [-5.75, 3.06, 13.0], [-4.31, 0.86, 13.49], [-5.75, -0.0, 14.34], [-7.19, -5.26, 15.2], [-5.75, 1.34, 15.69], [-4.31, 2.2, 16.54], [-5.75, 3.06, 17.4], [-4.31, 0.86, 17.89], [-5.75, -0.0, 18.74], [-7.19, -5.26, 19.6], [-5.73, 1.33, 20.09], [-4.29, 2.19, 20.94], [-5.77, 3.04, 21.76], [-4.28, 0.93, 22.35], [-5.77, -0.02, 23.23], [-7.2, -5.22, 23.97], [-2.88, -2.8, 6.77], [-1.44, -2.27, 7.74], [-2.88, -1.2, 8.51], [-1.44, -3.48, 9.13], [-2.88, -4.4, 9.94], [-1.44, -0.85, 10.79], [-2.88, -3.05, 11.29], [-1.44, -2.2, 12.14], [-2.88, -1.34, 13.0], [-1.44, -3.54, 13.49], [-2.88, -4.4, 14.34], [-1.44, -0.86, 15.2], [-2.88, -3.06, 15.69], [-1.44, -2.2, 16.54], [-2.88, -1.34, 17.4], [-1.44, -3.54, 17.89], [-2.88, -4.4, 18.74], [-1.44, -0.86, 19.6], [-2.89, -3.05, 20.09], [-1.44, -2.25, 20.92], [-2.84, -1.34, 21.81], [-1.43, -3.5, 22.31], [-2.87, -4.43, 23.19], [-1.36, -0.4, 24.17], [-2.88, 1.6, 6.77], [-4.31, -6.67, 7.74], [-5.75, -5.6, 8.51], [-1.44, 0.92, 9.13], [-2.88, 0.0, 9.94], [-4.31, -5.25, 10.79], [-2.88, 1.34, 11.29], [-4.31, -6.6, 12.14], [-5.75, -5.74, 13.0], [-1.44, 0.86, 13.49], [-2.88, -0.0, 14.34], [-4.31, -5.26, 15.2], [-2.88, 1.34, 15.69], [-4.31, -6.6, 16.54], [-5.75, -5.74, 17.4], [-1.44, 0.86, 17.89], [-2.88, -0.0, 18.74], [-4.31, -5.24, 19.59], [-2.87, 1.35, 20.09], [-4.31, -6.57, 20.93], [-5.75, -5.69, 21.77], [-1.44, 0.94, 22.28], [-2.86, -0.04, 23.08], [-4.36, -5.14, 24.08], [-2.88, -7.2, 6.77], [-7.19, -2.27, 7.74], [-2.88, -5.6, 8.51], [-7.19, -3.48, 9.13], [-2.88, -8.8, 9.94], [-7.19, -0.85, 10.79], [-2.88, -7.45, 11.29], [-7.19, -2.2, 12.14], [-2.88, -5.74, 13.0], [-7.19, -3.54, 13.49], [0.0, 0.0, 14.34], [-7.19, -0.86, 15.2], [-2.88, -7.46, 15.69], [-7.19, -2.2, 16.54], [-2.88, -5.74, 17.4], [-7.19, -3.54, 17.89], [0.0, 0.0, 18.74], [-7.19, -0.84, 19.6], [-2.87, -7.43, 20.08], [-7.2, -2.17, 20.96], [-2.89, -5.7, 21.78], [-7.24, -3.49, 22.3], [-5.73, 4.3, 23.03], [-7.2, -0.83, 24.02], [-4.14, -0.81, 43.63], [-5.58, 2.13, 42.29], [-5.58, -1.54, 42.53], [-6.49, 0.31, 42.49], [-1.79, -1.92, 42.48], [-4.14, -0.81, 41.09], [-5.58, 2.12, 40.34], [-4.14, -0.81, 39.12], [-1.26, -3.01, 39.04], [-2.13, -1.23, 39.07], [-6.15, -0.39, 39.07], [-5.58, 2.12, 37.8], [-4.14, -0.81, 37.1], [-5.58, 2.12, 35.81], [-5.58, -1.54, 35.81], [-6.45, 0.24, 35.81], [-1.83, -1.86, 35.81], [-4.14, -0.81, 34.52], [-5.58, 2.12, 33.82], [-4.14, -0.81, 32.53], [-1.27, -3.01, 32.53], [-2.14, -1.23, 32.53], [-6.15, -0.39, 32.53], [-5.58, 2.12, 31.24], [-4.14, -0.81, 30.54], [-5.57, 2.11, 29.23], [-5.57, -1.54, 29.21], [-6.45, 0.26, 29.26], [-1.82, -1.88, 29.22], [-4.13, -0.65, 28.03], [-5.49, 2.09, 27.15], [-4.1, -0.98, 26.05], [-1.29, -3.1, 26.08], [-2.16, -1.3, 26.41], [-6.06, -0.46, 26.31], [-5.78, 1.4, 24.49], [-7.01, -2.28, 43.63], [-2.7, -3.74, 42.29], [-2.7, -7.41, 42.53], [-3.61, -5.56, 42.49], [-4.67, -3.39, 42.48], [-7.02, -2.28, 41.09], [-2.7, -3.74, 40.34], [-7.02, -2.28, 39.12], [-4.14, -4.48, 39.04], [-5.01, -2.7, 39.07], [-3.27, -6.26, 39.07], [-2.7, -3.75, 37.8], [-7.01, -2.28, 37.1], [-2.7, -3.74, 35.81], [-2.7, -7.41, 35.81], [-3.58, -5.63, 35.81], [-4.71, -3.33, 35.81], [-7.01, -2.28, 34.52], [-2.7, -3.74, 33.82], [-7.02, -2.28, 32.53], [-4.14, -4.48, 32.53], [-5.01, -2.7, 32.53], [-3.27, -6.26, 32.53], [-2.7, -3.75, 31.24], [-7.01, -2.28, 30.54], [-2.71, -3.76, 29.26], [-2.7, -7.39, 29.26], [-3.62, -5.61, 29.25], [-4.71, -3.34, 29.25], [-7.05, -2.27, 28.01], [-2.65, -3.94, 27.25], [-6.96, -2.25, 25.98], [-4.15, -4.54, 26.02], [-4.89, -2.76, 26.53], [-3.2, -6.35, 26.03], [-2.84, -3.16, 24.62], [-1.26, 0.66, 43.63], [-5.58, -5.21, 42.29], [-2.7, -0.07, 42.53], [-3.61, 1.77, 42.49], [-7.54, -4.86, 42.48], [-1.27, 0.66, 41.09], [-5.58, -5.21, 40.34], [-1.27, 0.65, 39.12], [-4.14, 2.85, 39.04], [-7.88, -4.17, 39.07], [-3.27, 1.07, 39.07], [-5.58, -5.21, 37.8], [-1.26, 0.66, 37.1], [-5.58, -5.21, 35.81], [-2.7, -0.08, 35.81], [-3.58, 1.7, 35.81], [-7.58, -4.79, 35.81], [-1.26, 0.65, 34.52], [-5.58, -5.21, 33.82], [-1.27, 0.66, 32.53], [-4.14, 2.86, 32.53], [-7.89, -4.16, 32.53], [-3.27, 1.07, 32.53], [-5.58, -5.21, 31.24], [-1.26, 0.66, 30.54], [-5.6, -5.2, 29.22], [-2.7, -0.07, 29.3], [-3.58, 1.74, 29.27], [-7.6, -4.8, 29.2], [-1.33, 0.74, 28.02], [-5.61, -5.33, 27.12], [-1.25, 0.57, 26.07], [-4.2, 2.85, 25.83], [-7.9, -4.15, 26.21], [-3.09, 1.22, 25.6], [-5.9, -3.05, 24.41]], "relaxed_positions_A": [[-5.75, -2.8, 6.77], [-4.31, -2.27, 7.74], [-5.75, -1.2, 8.51], [-4.31, -3.48, 9.13], [-5.75, -4.4, 9.94], [-4.31, -0.85, 10.79], [-5.75, -3.05, 11.29], [-4.31, -2.2, 12.14], [-5.75, -1.34, 13.0], [-4.31, -3.54, 13.49], [-5.75, -4.4, 14.34], [-4.31, -0.86, 15.2], [-5.75, -3.06, 15.69], [-4.31, -2.2, 16.54], [-5.75, -1.34, 17.4], [-4.31, -3.54, 17.89], [-5.75, -4.4, 18.74], [-4.31, -0.86, 19.61], [-5.76, -3.05, 20.1], [-4.33, -2.21, 20.96], [-5.74, -1.32, 21.81], [-4.3, -3.49, 22.31], [-5.75, -4.38, 23.14], [-4.23, -0.71, 24.08], [-5.75, 1.6, 6.77], [-4.31, 2.12, 7.74], [-5.75, 3.2, 8.51], [-4.31, 0.92, 9.13], [-5.75, 0.0, 9.94], [-7.19, -5.25, 10.79], [-5.75, 1.34, 11.29], [-4.31, 2.2, 12.14], [-5.75, 3.06, 13.0], [-4.31, 0.86, 13.49], [-5.75, 0.0, 14.34], [-7.19, -5.26, 15.2], [-5.75, 1.34, 15.69], [-4.31, 2.2, 16.54], [-5.75, 3.06, 17.4], [-4.31, 0.86, 17.89], [-5.75, 0.0, 18.74], [-7.19, -5.26, 19.6], [-5.73, 1.33, 20.09], [-4.29, 2.19, 20.94], [-5.77, 3.03, 21.76], [-4.28, 0.92, 22.34], [-5.76, -0.02, 23.22], [-7.2, -5.23, 23.95], [-2.88, -2.8, 6.77], [-1.44, -2.27, 7.74], [-2.88, -1.2, 8.51], [-1.44, -3.48, 9.13], [-2.88, -4.4, 9.94], [-1.44, -0.85, 10.79], [-2.88, -3.05, 11.29], [-1.44, -2.2, 12.14], [-2.88, -1.34, 13.0], [-1.44, -3.54, 13.49], [-2.88, -4.4, 14.34], [-1.44, -0.86, 15.2], [-2.88, -3.06, 15.69], [-1.44, -2.2, 16.54], [-2.88, -1.34, 17.4], [-1.44, -3.54, 17.89], [-2.88, -4.4, 18.74], [-1.44, -0.86, 19.6], [-2.89, -3.05, 20.08], [-1.44, -2.26, 20.92], [-2.84, -1.35, 21.8], [-1.43, -3.51, 22.31], [-2.87, -4.43, 23.18], [-1.37, -0.41, 24.17], [-2.88, 1.6, 6.77], [-4.31, -6.67, 7.74], [-5.75, -5.6, 8.51], [-1.44, 0.92, 9.13], [-2.88, 0.0, 9.94], [-4.31, -5.25, 10.79], [-2.88, 1.34, 11.29], [-4.31, -6.6, 12.14], [-5.75, -5.74, 13.0], [-1.44, 0.86, 13.49], [-2.88, 0.0, 14.34], [-4.31, -5.26, 15.2], [-2.88, 1.34, 15.69], [-4.31, -6.6, 16.54], [-5.75, -5.74, 17.4], [-1.44, 0.86, 17.89], [-2.88, 0.0, 18.74], [-4.31, -5.25, 19.58], [-2.87, 1.35, 20.08], [-4.31, -6.57, 20.93], [-5.75, -5.7, 21.76], [-1.44, 0.93, 22.27], [-2.86, -0.05, 23.07], [-4.36, -5.14, 24.07], [-2.88, -7.2, 6.77], [-7.19, -2.27, 7.74], [-2.88, -5.6, 8.51], [-7.19, -3.48, 9.13], [-2.88, -8.8, 9.94], [-7.19, -0.85, 10.79], [-2.88, -7.45, 11.29], [-7.19, -2.2, 12.14], [-2.88, -5.74, 13.0], [-7.19, -3.54, 13.49], [0.0, 0.0, 14.34], [-7.19, -0.86, 15.2], [-2.88, -7.46, 15.69], [-7.19, -2.2, 16.54], [-2.88, -5.74, 17.4], [-7.19, -3.54, 17.89], [0.0, 0.0, 18.74], [-7.19, -0.84, 19.6], [-2.87, -7.44, 20.08], [-7.2, -2.17, 20.96], [-2.89, -5.71, 21.78], [-7.24, -3.49, 22.3], [-5.73, 4.3, 23.03], [-7.2, -0.83, 24.02], [-4.14, -0.81, 43.6], [-5.57, 2.13, 42.26], [-5.57, -1.54, 42.5], [-6.48, 0.31, 42.46], [-1.79, -1.92, 42.45], [-4.14, -0.81, 41.06], [-5.57, 2.12, 40.31], [-4.14, -0.81, 39.09], [-1.26, -3.01, 39.01], [-2.13, -1.23, 39.04], [-6.15, -0.39, 39.04], [-5.57, 2.12, 37.76], [-4.14, -0.81, 37.06], [-5.58, 2.13, 35.78], [-5.58, -1.54, 35.78], [-6.45, 0.24, 35.77], [-1.83, -1.86, 35.78], [-4.14, -0.81, 34.49], [-5.58, 2.12, 33.79], [-4.14, -0.81, 32.5], [-1.26, -3.01, 32.5], [-2.14, -1.23, 32.5], [-6.14, -0.39, 32.5], [-5.57, 2.12, 31.21], [-4.14, -0.81, 30.51], [-5.56, 2.12, 29.2], [-5.58, -1.53, 29.18], [-6.44, 0.26, 29.23], [-1.82, -1.88, 29.19], [-4.13, -0.65, 28.01], [-5.49, 2.1, 27.13], [-4.09, -0.97, 26.04], [-1.28, -3.09, 26.07], [-2.15, -1.31, 26.4], [-6.06, -0.45, 26.3], [-5.79, 1.4, 24.47], [-7.01, -2.27, 43.6], [-2.7, -3.74, 42.26], [-2.7, -7.4, 42.5], [-3.61, -5.56, 42.46], [-4.66, -3.39, 42.45], [-7.01, -2.27, 41.06], [-2.7, -3.74, 40.31], [-7.01, -2.28, 39.09], [-4.14, -4.48, 39.01], [-5.0, -2.7, 39.04], [-3.27, -6.26, 39.04], [-2.7, -3.74, 37.76], [-7.01, -2.28, 37.06], [-2.7, -3.74, 35.78], [-2.7, -7.41, 35.78], [-3.57, -5.63, 35.77], [-4.71, -3.32, 35.78], [-7.01, -2.28, 34.49], [-2.7, -3.74, 33.79], [-7.01, -2.27, 32.5], [-4.14, -4.47, 32.5], [-5.01, -2.69, 32.5], [-3.27, -6.26, 32.5], [-2.7, -3.74, 31.21], [-7.01, -2.28, 30.51], [-2.71, -3.75, 29.23], [-2.7, -7.39, 29.23], [-3.61, -5.61, 29.22], [-4.71, -3.33, 29.22], [-7.05, -2.26, 27.98], [-2.65, -3.95, 27.23], [-6.97, -2.22, 25.94], [-4.15, -4.52, 25.99], [-4.87, -2.75, 26.54], [-3.22, -6.35, 26.01], [-2.83, -3.15, 24.61], [-1.26, 0.66, 43.6], [-5.57, -5.2, 42.26], [-2.7, -0.07, 42.5], [-3.61, 1.78, 42.46], [-7.54, -4.85, 42.45], [-1.26, 0.66, 41.06], [-5.57, -5.21, 40.31], [-1.26, 0.66, 39.09], [-4.14, 2.86, 39.01], [-7.88, -4.16, 39.04], [-3.27, 1.08, 39.04], [-5.57, -5.21, 37.76], [-1.26, 0.66, 37.06], [-5.58, -5.21, 35.78], [-2.7, -0.07, 35.78], [-3.57, 1.71, 35.77], [-7.58, -4.79, 35.78], [-1.26, 0.66, 34.49], [-5.58, -5.21, 33.79], [-1.26, 0.66, 32.5], [-4.14, 2.86, 32.5], [-7.89, -4.16, 32.5], [-3.27, 1.08, 32.5], [-5.57, -5.21, 31.21], [-1.26, 0.66, 30.51], [-5.6, -5.19, 29.19], [-2.69, -0.07, 29.28], [-3.57, 1.75, 29.25], [-7.6, -4.79, 29.18], [-1.32, 0.74, 28.0], [-5.61, -5.32, 27.1], [-1.25, 0.57, 26.05], [-4.2, 2.85, 25.81], [-7.89, -4.14, 26.18], [-3.11, 1.2, 25.61], [-5.91, -3.05, 24.38]], "largest_force_eV_per_A": 0.227}, "notes_on_the_results": {"warnings": ["The joined cell has rearranged, moving an atom of F in ZnF₂ by 2.2 Å, and another search could end elsewhere.", "The crystals have begun to react or mix, and the values include that. These atoms have lost at least half of their shortest bonds to their own crystal, and are bonded to the other: 1 F of ZnF₂ (from Zn to Ge)."]}, "run_times": ["structure search with the learned potential PET-MAD and D3 (228 atoms): 614 s on 16 vCPUs (Intel Xeon).", "r²SCAN+rVV10 potentials and edges of a bulk crystal in our DFT code, 2 runs (6 atoms): 4 to 5 s each on 16 vCPUs (AMD EPYC).", "HSE06 band edges of a bulk crystal in our DFT code, 2 runs (6 atoms): 5 to 7 s each on 16 vCPUs (AMD EPYC).", "r²SCAN+rVV10 relaxation of a slab in our DFT code, 3 runs (108 to 228 atoms): 63 to 1,362 s each on 16 vCPUs (AMD EPYC).", "r²SCAN+rVV10 single point of a slab in our DFT code (228 atoms): 446 s on 60 vCPUs (Intel Xeon).", "r²SCAN+rVV10 single point of a slab in our DFT code, 2 runs (108 to 120 atoms): 100 to 137 s each on 16 vCPUs (AMD EPYC)."]}